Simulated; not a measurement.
{"formula": "Mg2Ag5In5", "space_group": "Pmmm", "property": "plasma frequency and Fermi velocity", "method": {"name": "r²SCAN", "program": "The DFT code and BoltzTraP2 26.3.1", "known_error": "In our tests on 28 metals, its plasma frequencies missed the measured ones by 13% in the median and were mostly too high, most of all in the magnets Fe and FeSn, at 1.7 and 2.6 times the measured."}, "notes": ["BoltzTraP2 interpolated the bands from 2300 irreducible k-points. The sums over the Fermi surface are at 300 K, without spin–orbit coupling. The plasma frequency is Drude's, unscreened. All electrons are taken to have one mean free path λ, which isn't calculated. Correlations that make electrons heavier are left out."], "values": {"plasma_frequency_eV": 6.26, "rms_fermi_velocity_1e5_m_per_s": 10.1, "resistivity_times_mean_free_path_1e-16_ohm_m2": 13.4, "lowest_plasma_frequency_eV": 5.37, "highest_plasma_frequency_eV": 7.03, "resistivity_times_mean_free_path_along_best_axis_1e-16_ohm_m2": 11.0, "resistivity_times_mean_free_path_along_worst_axis_1e-16_ohm_m2": 17.5}, "structure": {"cell": {"a": 4.648, "b": 6.225, "c": 9.401}, "sites": [["Mg", "1a", 0, 0, 0], ["Mg", "1g", 0, 0.5, 0.5], ["Ag", "1d", 0.5, 0, 0.5], ["Ag", "2q", 0, 0, 0.312], ["Ag", "2r", 0, 0.5, 0.184], ["In", "1f", 0.5, 0.5, 0], ["In", "4v", 0.5, 0.2557, 0.2666]], "relaxed_in": "r²SCAN", "starting_structure": "a guess, made by putting other elements into a known structure and scaling its cell"}, "ground_state": {"method": "r²SCAN", "program": "dft", "energy_above_hull_meV_per_atom": 206, "magnetic_order": "none"}, "notes_on_the_results": {"notes": ["The plasma frequency is 7.03 eV along b, 6.27 along a and 5.37 along c, with a root mean square of 6.26. On their own k-mesh, these sums have 0.33 states per eV and atom at the Fermi level.", "The resistivity times λ is 11.0 × 10⁻¹⁶ Ω m² along b, 13.3 along a and 17.5 along c, with a harmonic mean of 13.4."]}, "run_times": {"this_property": ["r²SCAN single point with band energies, 11 runs (12 atoms, 180 k-points): from 11 s (bands at 60 k-points) to 44 s (bands at 880 k-points) on 16 vCPUs (AMD EPYC), summing to 4.6 min.", "BoltzTraP2, band interpolation and Boltzmann transport, 5 runs (12 atoms): from 9 s (9 bands, 140 irreducible k-points) to 47 s (10 bands, 2,300 irreducible k-points) on 4 vCPUs (AMD EPYC), summing to 1.8 min.", "Together these used 81 vCPU-minutes."]}}